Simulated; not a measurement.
{"formula": "K3TcO5", "space_group": "P3_121", "property": "orbital make-up of the electronic states", "method": {"name": "r²SCAN, with Löwdin's projections of the states", "program": "our DFT code", "known_error": "In our tests on 61 crystals, our DFT code and VASP agreed within 0.05 eV on a centre and 1 point on a share nine times in ten, but another choice of orbitals often changes a share by 10 to 60% of itself, and typically moves a centre by 0.1 eV, or by 0.3 for an early metal's d and 0.7 for a metal's p."}, "notes": ["Our DFT code projects the states on free atoms' orbitals, made orthogonal by Löwdin's method, and our own script averages over energy, so counts and shares are approximate.", "A shell's centre is the mean energy of the middle 80% of its filled states, over all its element's atoms, and its marks are the means around their 10% and 90% points. Its count includes its share of the bonds, so a formally empty shell has one too.", "What a shell has below the lowest energy that is counted, as in the 2s bands of N, O and F, is left out, so its count can be short.", "Energies are from the valence-band top, and states are counted down to −12 eV, or −17 for K 3p. A shell may have gaps between its marks, so its centre is a mean and needn't be a level. Weight in a distant band can pull a mark far out, and the centre too.", "The shares of the highest filled and the lowest empty state are means over any states that are degenerate with them. Those within 0.3 eV can differ, since a flatter band nearby can outweigh that state.", "The rest of the states lies in shells that aren't named, such as most elements' outer s, or in no orbital, as between the atoms. Most metals' empty p shells aren't projected on, so their neighbours' counts and shares take in part of that weight.", "The remaining notes are on the crystal's structure and ground state.", "The gap in r²SCAN is typically 20 to 30% too narrow, by our tests."], "structure": {"cell": {"a": 6.067, "c": 14.487}, "sites": [["K", "3a", 0.2798, 0, "1/3"], ["K", "6c", 0.0779, 0.3707, 0.917], ["Tc", "3b", 0.3827, 0, "5/6"], ["O", "3b", 0.6768, 0, "5/6"], ["O", "6c", 0.1591, 0.8466, 0.9243], ["O", "6c", 0.2281, 0.7012, 0.767]], "relaxed_in": "r²SCAN", "starting_structure": "a guess, made by putting other elements into another crystal's structure, and relaxing or resizing it with learned potentials"}, "values": {"filled_shells": {"K 3p": {"electrons_per_atom": 6.0, "centre_eV": -11.72, "lower_mark_eV": -12.0, "upper_mark_eV": -11.6}, "Tc 4d": {"electrons_per_atom": 4.2, "centre_eV": -4.58, "lower_mark_eV": -4.8, "upper_mark_eV": -4.4}, "O 2p": {"electrons_per_atom": 4.9, "centre_eV": -1.85, "lower_mark_eV": -4.6, "upper_mark_eV": -0.2}}, "shares_within_0.3_eV_of_the_valence_band_top_percent": {"O 2p": 97, "Tc 4d": 1, "the rest": 2}, "shares_within_0.3_eV_of_the_conduction_band_bottom_percent": {"Tc 4d": 50, "O 2p": 44, "the rest": 6}, "shares_of_the_highest_filled_state_percent": {"O 2p": 98, "Tc 4d": 1, "the rest": 1}, "shares_of_the_lowest_empty_state_percent": {"Tc 4d": 51, "O 2p": 39, "the rest": 10}}, "ground_state": {"method": "r²SCAN", "program": "our DFT code", "energy_above_hull_meV_per_atom": 0, "magnetic_order": "none"}, "notes_on_the_results": {"notes": ["The highest energy at which K 3p holds most of the states is −11.50 eV, and the next band begins 6.65 eV above that."]}, "run_times": {"this_property": ["Our DFT code, r²SCAN single point with density of states (27 atoms, 75 k-points, 484-point k-mesh for the density of states): 91 s on 16 vCPUs (Intel Xeon)."]}}